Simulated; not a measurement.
{"formula": "Rb2ZnTiS4", "space_group": "Fddd", "property": "band gap", "method": {"name": "HSE06, without phonons or spin–orbit coupling, but for the values that name the coupling", "program": "dft", "known_error": "In our tests on 150 semiconductors to which it gave 1 to 4 eV, HSE06 missed the measured gap by 0.3 eV on average, and was up to about 1 eV too narrow in ionic ones."}, "structure": {"origin_choice": 2, "cell": {"a": 5.668, "b": 13.314, "c": 23.491}, "sites": [["Rb", "16g", 0.125, 0.125, 0.4466], ["Zn", "8a", 0.125, 0.125, 0.125], ["Ti", "8b", 0.125, 0.125, 0.625], ["S", "32h", 0.1142, 0.2777, 0.9287]], "relaxed_in": "r²SCAN+rVV10", "starting_structure": "a guess, made by putting other elements into another crystal's structure, and relaxing or resizing it with learned potentials"}, "values": {"band_gap_eV": 3.46, "gap_type": "direct", "valence_top_at": "Γ", "conduction_bottom_at": "Γ", "least_direct_gap_eV": 3.46, "band_gap_with_spin_orbit_eV": 3.46}, "ground_state": {"method": "r²SCAN+rVV10", "program": "dft", "energy_above_hull_meV_per_atom": 9, "band_gap_eV": 2.64, "magnetic_order": "none"}, "notes_on_the_results": {"notes": ["Spin–orbit coupling doesn't change the gap in r²SCAN on this structure, and so is taken not to change HSE06's."]}, "run_times": {"this_property": ["HSE06 single point with band energies (16 atoms, 30 k-points, bands at 4 k-points): 28 s on 16 vCPUs (Intel Xeon).", "r²SCAN single point, 2 runs (16 atoms): 13 s (20 k-points) and 29 s (120 k-points) on 4 vCPUs (Intel Xeon).", "r²SCAN single point with band energies (16 atoms, 20 k-points, bands at 42 k-points): 8 s on 16 vCPUs (Intel Xeon).", "r²SCAN single point with band energies (16 atoms, 20 k-points, bands at 4 k-points): 16 s on 4 vCPUs (Intel Xeon).", "r²SCAN+SOC single point with band energies (16 atoms, 20 k-points, with a search for the band edges over many further k-points): 21 s on 16 vCPUs (Intel Xeon).", "Together these used 19 vCPU-minutes.", "Of these, the runs added for a study of the band edges with spin–orbit coupling (methods run: r²SCAN, r²SCAN+SOC) used 12 vCPU-minutes.", "A calculation may also rest on runs that weren't added for it."]}}